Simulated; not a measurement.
{"property": "nucleation of a metal on a surface: a small cluster, flat against heaped", "metal": "Ag", "atoms": 6, "substrate": "bare Ge(100), with buckled dimers (p(2×2))", "series": ["Ag clusters on bare Ge(100), with buckled dimers (p(2×2)), by the number of atoms", "Clusters of 6 atoms on bare Ge(100), with buckled dimers (p(2×2)), by the metal", "Clusters of 6 Ag atoms, by the substrate"], "slab": "The slab was cut from the bulk crystal, with 7 atomic layers and an H-capped back. The lowest 2 layers and their H are held. Its cell has 72 atoms. The p(2×2) buckling stands in for the real face's closely related c(4×2).", "method": "Plane-wave PAW DFT, with a dipole correction, a 2×2 k-mesh shifted off Γ and 0.03 eV of Gaussian smearing, from which the energies are extrapolated to none. r²SCAN+rVV10 (cutoff 510 eV) chose the structures. PBEsol (510 eV) and rev-vdW-DF2 (510 eV) relaxed those again wherever they give a value, with no wider search. All are on r²SCAN+rVV10's lattice. HSE06+D3(BJ) (510 eV) gives single points on r²SCAN+rVV10's structures. In the DFT code each final energy had a search for lower electronic states with collinear spins, which doesn't try every magnetic order. There is no spin–orbit, zero-point or thermal term, and no vibrations were calculated. The free atom is in each method's lowest state, which needn't be the real atom's.", "search": "The learned potentials PET-MAD-S v1.6.0 and PET-OMat-S v1.0.0 (with D3) and a third one relaxed 530 random, grown and altered starts, and any that split or came within 4.3 Å of its periodic image was dropped. r²SCAN+rVV10 at 450 eV on a 1×1 k-mesh shifted off Γ began to relax 23 of their low structures, and went on with 7, of which 3 had the full settings. A potential also chose some of the relaxations' steps, but every structure here ends on DFT's own forces (at most 0.06 eV/Å, or 0.08 in the other relaxed methods). In PBEsol and rev-vdW-DF2 the lone adatom is a lower one, at another site or spin than the one that is printed, from a separate search for its diffusion in the same cell. The clusters had no such search, so that is left out of the agreement on the binding's sign.", "definitions": "A cluster is heaped if an atom sits on top of others, or stands over 1.2 Å above one and clearly further from the slab, so an upright one counts. Any other is called flat, and can be tilted, puckered or even three-dimensional. Either may be a saddle. One under which a bond of the slab has parted counts apart, as reacted. Reactions, alloying and defects weren't searched for. But for their difference, the energies are of the lower of flat and heaped, and a positive binding is a gain.", "known_errors": "This method missed our own marks against measurements. In r²SCAN+rVV10, dimers' binding on metals had a median error of 47% (0.09 eV; always guessing the measured median gives 34%), too strong in 6 of 14, with the right sign in 10 of 11 changes over 0.1 eV. Lone atoms' binding, nearly all on metals, had a median error of 26% (0.53 eV; always guessing the measured median gives 15%), too strong in 21 of 26, with the right sign in 48 of 62 changes over 0.1 eV. Whether the flat cluster of six is the lower gave the observed wetting in 50 of 59 pairs, and wrongly said 'wets' in 9 and 'does not wet' in 0, while guessing that metals alone are wetted gets 50. No nitride, silica or passivated face was among these. A search of twice the effort from another seed, on 25 random pairs of this sort, ended over 0.1 eV lower for 8 of 129 structures and as much higher for 1 (by at most 1.2 eV, or 11% of that one's binding against free atoms). It found 6 forms that the first hadn't, and missed 3. With a denser mesh (and a metal one layer thicker) or a wider sheet, the binding per atom of 12 clusters of four against free atoms moved by at most 0.09 eV (2%). Heaped less flat moved by at most 0.11 eV (10% of its mean size), but for one case whose new search missed the lowest heap, by 2.0 eV.", "doubts": ["Some of these results are doubtful; see the notes after them."], "note": "Its heaped form reaches 1.8 Å deeper than the flat one, into the surface or a hollow of it, and so isn't a mound on top.", "energies_eV": {"heaped less flat, for the whole cluster (positive if flat is lower)": {"r²SCAN+rVV10": 0.49, "PBEsol": 0.57, "rev-vdW-DF2": 0.36, "HSE06+D3(BJ)": 0.3}, "binding per atom, against lone adatoms": {"r²SCAN+rVV10": 0.4, "PBEsol": 0.34, "rev-vdW-DF2": 0.25, "HSE06+D3(BJ)": 0.43}, "binding of the last atom, against a lone adatom": {"r²SCAN+rVV10": 0.47, "PBEsol": 0.49, "rev-vdW-DF2": 0.29}, "energy per atom over the bulk metal": {"r²SCAN+rVV10": 0.45, "PBEsol": 0.41, "rev-vdW-DF2": 0.39}, "binding per atom, against free atoms": {"r²SCAN+rVV10": 2.72, "PBEsol": 2.68, "rev-vdW-DF2": 2.37, "HSE06+D3(BJ)": 2.51}, "binding against two clusters, of 4 and 2 atoms": {"r²SCAN+rVV10": 0.44, "PBEsol": 0.59, "rev-vdW-DF2": 0.41, "HSE06+D3(BJ)": 0.31}, "binding against two clusters, of 3 and 3 atoms": {"r²SCAN+rVV10": 0.75, "PBEsol": 1.01, "rev-vdW-DF2": 0.42}}, "agreement_on_the_sign": {"heaped less flat, for the whole cluster (positive if flat is lower)": "all 4 methods agree", "binding per atom, against lone adatoms": "all 2 methods agree"}, "structures_in_r²SCAN+rVV10": {"surface_cell_ang": [[11.31, 0.0], [0.0, 11.31]], "flat": {"shape": "planar", "raised_atoms": 0, "distances_between_neighbours_ang": [2.73, 2.73, 2.75, 2.76, 2.78, 2.79, 2.85, 2.86, 2.86], "each_atom's_nearest_in_the_slab_ang": ["Ge 2.61", "Ge 2.61, Ge 2.81", "Ge 2.61, Ge 2.81", "Ge 2.64, Ge 2.71, Ge 3.01", "Ge 2.61", "Ge 2.63, Ge 2.71, Ge 3.01"], "heights_over_the_clean_slab's_highest_atom_but_H_ang": [1.14, 0.77, 0.76, 1.22, 1.12, 1.21], "largest_move_of_a_slab_atom_but_H_ang": 0.92, "bader_charge_e": 0.24, "atoms'_Hirshfeld_moments_muB": [0.0, 0.0, 0.0, 0.0, 0.0, 0.0], "moment_of_the_cell_muB": 0.0, "highest_filled_and_lowest_empty_level_on_the_mesh_from_the_vacuum_eV": [-4.37, -4.09], "binding_within_the_cluster_lifted_off_and_frozen_eV": 8.23, "binding_of_that_frozen_cluster_to_the_slab_eV": 8.08, "distance_to_its_periodic_image_ang": 6.6, "atoms_from_its_middle_ang": ["Ag -0.01 -1.42 0.10", "Ag -2.54 -2.70 -0.26", "Ag 2.55 2.69 -0.28", "Ag 2.37 0.01 0.18", "Ag 0.01 1.43 0.08", "Ag -2.38 -0.01 0.18"], "nearest_slab_atoms_ang": ["Ge 1.93 -1.92 -1.57", "Ge -1.94 1.90 -1.58", "Ge 0.93 4.60 -1.03", "Ge -0.94 -4.62 -1.03", "Ge 4.58 0.93 -1.08", "Ge -4.59 -0.95 -1.07", "Ge -3.00 0.00 -2.76", "Ge 2.99 -0.02 -2.76", "Ge 0.00 2.98 -2.69", "Ge 0.00 -3.00 -2.69"]}, "heaped": {"shape": "three-dimensional", "raised_atoms": 2, "distances_between_neighbours_ang": [2.74, 2.76, 2.78, 2.78, 2.84, 2.88, 2.98, 3.04, 3.05], "each_atom's_nearest_in_the_slab_ang": ["Ge 2.80, Ge 2.82, Ge 2.86, Ge 2.90, Ge 2.95, Ge 3.02", "Ge 2.64, Ge 2.67", "Ge 2.65, Ge 2.74, Ge 2.95", "Ge 2.62, Ge 2.90", "Ge 2.55", "Ge 2.72, Ge 3.13"], "heights_over_the_clean_slab's_highest_atom_but_H_ang": [-1.05, 0.73, 1.1, 0.77, 1.41, 1.14], "largest_move_of_a_slab_atom_but_H_ang": 0.98, "bader_charge_e": 0.39, "atoms'_Hirshfeld_moments_muB": [0.0, 0.0, 0.0, 0.0, 0.0, 0.0], "moment_of_the_cell_muB": 0.0, "highest_filled_and_lowest_empty_level_on_the_mesh_from_the_vacuum_eV": [-4.75, -4.36], "binding_within_the_cluster_lifted_off_and_frozen_eV": 7.14, "binding_of_that_frozen_cluster_to_the_slab_eV": 8.68, "distance_to_its_periodic_image_ang": 6.9, "atoms_from_its_middle_ang": ["Ag 0.21 -0.06 -1.73", "Ag 3.02 2.57 0.05", "Ag -1.95 -0.05 0.41", "Ag -2.12 -2.79 0.09", "Ag 0.46 -1.32 0.73", "Ag 0.37 1.65 0.45"], "nearest_slab_atoms_ang": ["Ge 2.23 -2.00 -0.98", "Ge -0.64 -4.74 -0.83", "Ge 4.96 0.98 -0.78", "Ge -1.70 1.96 -1.29", "Ge 1.29 4.45 -0.72", "Ge -4.25 -1.00 -0.73", "Ge -1.03 -1.61 -3.70", "Ge 1.84 1.27 -3.67", "Ge -2.64 -0.11 -2.45", "Ge 0.36 2.88 -2.42", "Ge 0.46 -3.13 -2.36", "Ge 3.36 -0.18 -2.29", "Ge 0.40 -0.16 -5.13"]}}, "states_in_HSE06+D3(BJ)": {"flat": {"moment_of_the_cell_muB": 0.0, "highest_filled_and_lowest_empty_level_on_the_mesh_from_the_vacuum_eV": [-4.28, -3.92]}, "heaped": {"moment_of_the_cell_muB": 0.0, "highest_filled_and_lowest_empty_level_on_the_mesh_from_the_vacuum_eV": [-4.8, -4.16]}, "clean slab": {"band_edges_from_the_vacuum_on_a_2x2_mesh_through_Gamma_eV": [-5.05, -4.41]}, "D3's_part_of_heaped_less_flat_which_can_jump_with_coordination_eV": -0.23}, "lone_adatom": {"binding_against_the_free_atom_eV": {"r²SCAN+rVV10": 2.31, "PBEsol": 2.33, "rev-vdW-DF2": 2.12, "HSE06+D3(BJ)": 2.08}, "in_r²SCAN+rVV10": {"each_atom's_nearest_in_the_slab_ang": ["Ge 2.53, Ge 2.59"], "heights_over_the_clean_slab's_highest_atom_but_H_ang": [0.7], "largest_move_of_a_slab_atom_but_H_ang": 0.87, "bader_charge_e": 0.09, "atoms'_Hirshfeld_moments_muB": [0.0], "moment_of_the_cell_muB": 1.0, "highest_filled_and_lowest_empty_level_on_the_mesh_from_the_vacuum_eV": [-4.9, -4.43]}}, "free_atom's_unpaired_electrons": {"r²SCAN+rVV10": 1.0, "PBEsol": 1.0, "rev-vdW-DF2": 1.0, "HSE06+D3(BJ)": 1.0}, "bulk_metal_cohesive_energy_eV": {"r²SCAN+rVV10": 3.17, "PBEsol": 3.09, "rev-vdW-DF2": 2.77}, "clean_slab_in_r²SCAN+rVV10": {"band_edges_from_the_vacuum_on_a_2x2_mesh_through_Gamma_eV": [-4.95, -4.65]}, "other_runs": "Those of the lone adatom, the clean slab and the other references are in this pair's record of two atoms, and each smaller cluster's in its own.", "notes_on_the_results": {"doubts": ["Under the lone adatom, a slab atom over 4.5 Å away moved by 0.5 Å, so its energy may include a change of the surface itself.", "Under the heaped cluster of 5, a slab atom over 4.5 Å away moved by 0.9 Å, so its energy may include a change of the surface itself.", "An atom of the heaped cluster of 5 lies 1.0 Å below the slab's highest atom but H, and so in the surface or a hollow of it.", "Under the heaped cluster, a slab atom over 4.5 Å away moved by 0.8 Å, so its energy may include a change of the surface itself.", "An atom of the heaped cluster lies 1.1 Å below the slab's highest atom but H, and so in the surface or a hollow of it.", "The program questioned the state or energy of the flat cluster in HSE06+D3(BJ) (gap_may_close)."]}, "run_times": ["relaxations with a learned potential, and not DFT, 5 runs (78 atoms): 1 to 25 s each on one shared H100.", "search for a cluster's structures on the learned potential PET-MAD-S v1.6.0 (78 atoms): 500 s on 8 vCPUs (AMD EPYC).", "search for a cluster's structures on the learned potential PET-OMat-S v1.0.0 (78 atoms): 362 s on 8 vCPUs (Intel Xeon).", "r²SCAN+rVV10 points of a first look at a cluster, in the DFT code, 9 runs (78 atoms): 128 to 394 s each on 8 vCPUs (AMD EPYC, AMD EPYC 9755, Intel Xeon).", "r²SCAN+rVV10 points of a first look at a cluster (first steps chosen on PET-MAD-S v1.6.0, corrected to them), in the DFT code, 7 runs (78 atoms): 154 to 590 s each on 8 vCPUs (AMD EPYC, AMD EPYC 9755, Intel Xeon).", "r²SCAN+rVV10 points of a first look at a cluster (first steps chosen on PET-OMat-S v1.0.0, corrected to them), in the DFT code, 7 runs (78 atoms): 136 to 479 s each on 8 vCPUs (AMD EPYC, AMD EPYC 9755, Intel Xeon).", "r²SCAN+rVV10 points that relax a cluster (first steps chosen on PET-MAD-S v1.6.0, corrected to them), in the DFT code, 2 runs (78 atoms): 466 to 680 s each on 8 vCPUs (AMD EPYC, Intel Xeon).", "r²SCAN+rVV10 points that relax a cluster, in the DFT code, 2 runs (78 atoms): 32 s each on 8 vCPUs (AMD EPYC).", "r²SCAN+rVV10 points that relax a cluster (first steps chosen on PET-OMat-S v1.0.0, corrected to them), in the DFT code, 3 runs (78 atoms): 42 to 105 s each on 8 vCPUs (AMD EPYC, Intel Xeon).", "r²SCAN+rVV10 points that relax a cluster, with the search for lower states (first steps chosen on PET-OMat-S v1.0.0, corrected to them), in the DFT code, 2 runs (78 atoms): 902 to 919 s each on 16 vCPUs (Intel Xeon).", "r²SCAN+rVV10 points that relax a cluster, with the search for lower states, in the DFT code (78 atoms): 562 s on 16 vCPUs (Intel Xeon).", "PBEsol points that relax a cluster, with the search for lower states (first steps chosen on PET-OMat-S v1.0.0, corrected to them), in the DFT code, 2 runs (78 atoms): 495 to 596 s each on 16 vCPUs (AMD EPYC 9755, Intel Xeon).", "rev-vdW-DF2 points that relax a cluster, with the search for lower states (first steps chosen on PET-OMat-S v1.0.0, corrected to them), in the DFT code, 2 runs (78 atoms): 327 to 423 s each on 16 vCPUs (AMD EPYC, Intel Xeon).", "HSE06+D3(BJ) single point of a cluster on its slab, with the search for lower states, in the DFT code, 2 runs (78 atoms): 1,052 to 2,149 s each on 32 vCPUs (AMD EPYC, AMD EPYC 9755).", "r²SCAN+rVV10 single points of a cluster lifted off its slab, with the search for lower states, in the DFT code, 2 runs (6 atoms): 202 to 361 s each on 8 vCPUs (AMD EPYC 9755)."]}